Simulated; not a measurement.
{"material": "P6₃/mmc ScAl₃C₃(0001) on C2/c Ta₂O₅(100)", "family": "junctions of semiconductors and insulators", "design": {"substrate": "Ta2O5", "film": "ScAl3C3", "fit": 1}, "method": "One abrupt interface between two stoichiometric slabs in vacuum, at 0 K, with the film strained to the substrate. Indices are on the axes of each space group's standard setting. Each crystal was relaxed beforehand in r²SCAN+rVV10 in VASP. The learned potential PET-MAD ranked its faces and endings, and with D3 chose the arrangement, and but for magnetic metals and some other magnets set the film's thinning and inner displacements and each slab's far face, which DFT holds as they are. r²SCAN+rVV10 in our DFT code (PAW, 480 eV, dipole correction) relaxed up to 6 Å on each side of the interface, and the same atoms of each slab alone, for up to three pairs of endings. The values are those of the pair with the highest work of separation less the cost of its two cuts, which is the potential's less what the bare slabs gain in DFT. Band edges are those of the unstrained bulk crystals in HSE06, plus any spin–orbit shift from r²SCAN in VASP, lined up by the atoms' potentials in each slab's middle, and followed to the interface along any field there.", "check_against_measurements": {"summary": "The valence offsets were compared with published measurements on 103 pairs, whatever face was measured, and the conduction offsets on 40, many of them derived from measured gaps. They were 0.91 and 0.93 eV off (root mean square). Half of the valence offsets were within 0.38 eV, but 19 missed by over 1 eV, and the worst by 3.9 eV. Sorted afterwards, those with a face that is said to be made neutral by a partly filled plane, or with a warning of a field, did no better than predicting no change, and those with a gap of over 6 eV were about 1.2 eV off. The work and the dipole are unchecked. About a fifth of the library was added after this comparison: most of its magnets, ordered alloys and semimetals, every crystal of over 24 atoms, and those with Pr, Nd or a noble gas.", "properties": {"valence offset": {"bar": "missed, with a mean error in a change of 0.92 eV, against a bar of 0.35 and 1.76 for predicting no change", "least_change_taken_as_resolved": "0.95 eV"}, "conduction offset": {"bar": "missed, with a mean error in a change of 0.70 eV, against a bar of 0.35 and 1.42 for predicting no change", "least_change_taken_as_resolved": "0.95 eV"}}}, "known_limit": "Our DFT code often warns that a k-mesh, which is shifted off Γ, lacks the crystal's symmetry. For 107 bulk crystals with that warning, the HSE06 gaps were within 0.1 eV of VASP's. Its effect on the slabs is untested.", "warnings": ["This is the B form of Ta₂O₅, which is made under pressure, and not the form of usual films.", "Nothing tests how far the two crystals would react in time, or whether this interface could be grown. Other faces, endings or oxygen contents can give very different values."], "caution": "Some of these results are doubtful; see the notes after them.", "substrate": {"formula": "Ta2O5", "space_group": "C2/c", "lattice_lengths_A": [12.798, 4.838, 5.511], "face": "(100)", "cells_in_the_ending": 1, "outer_planes_before_relaxing": "O₂, Ta₂ at 0.8 Å, O₂ at 1.2 Å, O₂ at 2.5 Å", "on_the_relaxed_bare_face": "each element's outermost atom lies at a depth of 0.0 Å for O and 0.8 Å for Ta", "hse06_gap_eV": 4.69, "r2scan_rvv10_gap_without_spin_orbit_coupling_eV": 3.68, "spin_orbit_coupling_included": true, "bare_ionisation_energy_eV": 8.86, "bare_electron_affinity_eV": 4.18}, "film": {"formula": "ScAl3C3", "space_group": "P6_3/mmc", "lattice_lengths_A": [3.342, 3.342, 16.691], "face": "(0001)", "cells_in_the_ending": 2, "outer_planes_before_relaxing": "Sc, C₂ at 1.5 Å, Al₂ at 2.2 Å", "on_the_relaxed_bare_face": "each element's outermost atom lies at a depth of 0.0 Å for Sc, 1.0 Å for C and 1.8 Å for Al", "note": "The lattice lengths are the unstrained crystal's, and the bare levels the strained film's.", "hse06_gap_eV": 0.73, "r2scan_rvv10_gap_without_spin_orbit_coupling_eV": 0.26, "spin_orbit_coupling_included": false, "bare_ionisation_energy_eV": 2.1, "bare_electron_affinity_eV": 1.37}, "fit": "6 cells of ScAl₃C₃(0001) on 2 of Ta₂O₅(100), with [01-10] along [001], in 53.3 Å² and 210 atoms; the film is strained by −3.5% and −4.8% in the plane and +1.8% along its normal", "values": {"valence_offset_eV": 4.8, "conduction_offset_eV": 0.84, "work_of_separation_J_per_m2": 1.47, "shortest_distance_across_A": 2.08, "interface_dipole_eV": -1.97, "alignment": "a broken gap (type III), with the lower conduction edge in Ta₂O₅ and the higher valence edge in ScAl₃C₃"}, "standard_errors": {"valence_offset_eV": 0.2, "conduction_offset_eV": 0.2, "interface_dipole_eV": 0.2}, "definitions": {"valence_offset_eV": "The film's valence edge less the substrate's.", "conduction_offset_eV": "The film's conduction edge less the substrate's.", "work_of_separation_J_per_m2": "The energy to part the interface into two relaxed slabs, with the film still strained.", "shortest_distance_across_A": "The shortest distance between an atom of the substrate and one of the film.", "interface_dipole_eV": "How far joining raises the film's levels against the substrate's, from where a common vacuum level puts them.", "standard_errors": "Rough allowances for tied endings, a field in a slab, charge in r²SCAN's bands or a semimetal's gap on the k-mesh. They aren't statistical, and leave out the method's own error."}, "search": ["the learned potential PET-MAD, with D3's dispersion, relaxed 32 placings, and has a work of separation of 1.84 J/m² for this one", "Ta₂O₅ ends, before relaxing and in one cell of its face, in O₂, Ta₂ at 0.8 Å, O₂ at 1.2 Å, O₂ at 2.5 Å", "ScAl₃C₃(0001) is made neutral by a partly filled outer plane, and ends, before relaxing and in 2 cells of its face, in Sc, C₂ at 1.5 Å, Al₂ at 2.2 Å"], "other_endings": [], "bonding": "shortest distance across 2.08 Å (Sc–O, the film's atom first); contacts within 1.17 times their covalent radii and 0.7 Å of both atoms' shortest: Sc–O 11.3 per nm² at 2.08–2.75 Å", "structure": {"cell_A": [[0.0, 5.511, 0.0], [-9.676, 0.0, 0.0], [0.0, 0.0, 57.6]], "symbols": "O O Ta Ta O O O O O O Ta Ta O O O O Ta Ta O O O O O O Ta Ta O O O O Ta Ta O O O O O O Ta Ta O O O O Ta Ta O O O O O O Ta Ta O O O O Ta Ta O O O O O O Ta Ta O O O O Ta Ta O O O O O O Ta Ta O O Sc C C Al Al Al C Al C Al Al C C Sc Sc C C Al Al Al C Al C Al Al C C Sc Sc C C Al Al Al C Al C Al Al C C Sc Sc C C Al Al Al C Al C Al Al C C Sc Sc C C Al Al Al C Al C Al Al C C Sc Sc C C Al Al Al C Al C Al Al C C Sc Sc C C Al Al Al C Al C Al Al C C Sc Sc C C Al Al Al C Al C Al Al C C Sc Sc C C Al Al Al C Al C Al Al C C Sc", "substrate_atoms": 84, "positions_from_the_learned_potential_A": [[-4.7, 5.14, 6.63], [-0.15, 2.39, 6.63], [-3.76, 3.65, 7.44], [-1.08, 0.89, 7.44], [-2.57, 2.12, 7.44], [-2.28, 4.88, 7.44], [-0.5, 0.99, 9.23], [-4.35, 3.74, 9.23], [-2.14, 2.86, 10.57], [-2.7, 0.11, 10.57], [-1.19, 1.34, 10.97], [-3.64, 4.09, 10.97], [-0.35, 5.05, 11.78], [-4.49, 2.29, 11.78], [-2.07, 1.22, 12.88], [-2.77, 3.98, 12.88], [-1.23, 4.94, 13.7], [-3.61, 2.19, 13.7], [-0.27, 3.41, 14.09], [-4.56, 0.66, 14.09], [-2.88, 2.55, 15.43], [-1.96, 5.3, 15.43], [-4.56, 4.44, 16.78], [-0.27, 1.68, 16.78], [-3.61, 2.91, 17.16], [-1.23, 0.15, 17.16], [-2.77, 1.12, 17.98], [-2.07, 3.88, 17.98], [-4.5, 2.79, 19.12], [-0.36, 0.04, 19.12], [-3.62, 0.97, 19.82], [-1.21, 3.75, 19.89], [-2.72, 4.97, 20.32], [-2.14, 2.23, 20.32], [-0.59, 4.17, 21.75], [-4.33, 1.36, 21.62], [-2.25, 0.37, 23.77], [-2.67, 3.12, 23.33], [-1.13, 4.21, 23.52], [-3.76, 1.56, 23.35], [-0.25, 2.63, 24.2], [-4.72, 5.45, 24.11], [-9.54, 5.14, 6.63], [-4.99, 2.39, 6.63], [-8.6, 3.65, 7.44], [-5.92, 0.89, 7.44], [-7.41, 2.12, 7.44], [-7.12, 4.88, 7.44], [-5.33, 0.99, 9.23], [-9.18, 3.74, 9.23], [-6.98, 2.86, 10.57], [-7.54, 0.11, 10.57], [-6.03, 1.34, 10.97], [-8.48, 4.09, 10.97], [-5.19, 5.05, 11.78], [-9.33, 2.29, 11.78], [-6.91, 1.22, 12.88], [-7.6, 3.98, 12.88], [-6.07, 4.94, 13.7], [-8.44, 2.19, 13.7], [-5.11, 3.41, 14.09], [-9.4, 0.66, 14.09], [-7.72, 2.55, 15.43], [-6.8, 5.3, 15.43], [-9.4, 4.44, 16.78], [-5.11, 1.68, 16.78], [-8.44, 2.91, 17.16], [-6.07, 0.15, 17.16], [-7.6, 1.12, 17.98], [-6.91, 3.88, 17.98], [-9.33, 2.81, 19.14], [-5.2, 0.04, 19.12], [-8.46, 0.97, 19.82], [-6.07, 3.72, 19.82], [-7.56, 4.96, 20.32], [-6.98, 2.21, 20.33], [-5.37, 4.17, 21.61], [-9.25, 1.29, 21.62], [-7.22, 0.22, 23.74], [-7.52, 3.01, 23.21], [-6.0, 4.2, 23.33], [-8.64, 1.5, 23.33], [-5.11, 2.69, 24.12], [-9.56, 5.5, 24.44], [-3.17, 3.11, 50.97], [-4.78, 4.17, 49.99], [-3.16, 1.61, 49.53], [-6.39, 5.23, 49.26], [-4.78, 2.43, 48.94], [-4.78, 4.28, 46.95], [-6.39, 5.16, 47.06], [-3.16, 1.5, 47.16], [-4.78, 2.42, 46.96], [-6.39, 5.18, 44.97], [-4.78, 2.42, 44.97], [-4.78, 4.26, 44.22], [-3.16, 1.51, 44.22], [-3.16, 3.34, 42.76], [-4.78, 0.59, 42.76], [-6.39, 5.17, 41.29], [-4.78, 2.42, 41.29], [-4.78, 4.26, 40.55], [-3.16, 1.5, 40.55], [-6.39, 5.17, 38.51], [-4.78, 4.26, 38.51], [-4.78, 2.41, 38.51], [-3.16, 1.51, 38.51], [-4.78, 4.26, 36.47], [-3.16, 1.51, 36.47], [-6.39, 5.17, 35.73], [-4.78, 2.42, 35.73], [-3.16, 3.34, 34.26], [-4.78, 0.59, 34.26], [-4.78, 4.26, 32.8], [-3.16, 1.51, 32.8], [-6.39, 5.18, 32.05], [-4.78, 2.42, 32.05], [-4.76, 4.26, 29.78], [-6.39, 5.17, 30.1], [-3.17, 1.53, 29.94], [-4.78, 2.41, 30.01], [-6.4, 5.19, 28.11], [-4.81, 2.47, 27.78], [-4.75, 4.35, 27.63], [-3.17, 1.47, 27.12], [-4.75, 0.34, 26.15], [-6.39, 3.11, 50.97], [-8.0, 4.17, 49.99], [-6.39, 1.61, 49.53], [-9.62, 5.23, 49.26], [-8.0, 2.43, 48.94], [-8.0, 4.28, 46.95], [-9.62, 5.16, 47.06], [-6.39, 1.5, 47.16], [-8.0, 2.42, 46.96], [-9.61, 5.18, 44.97], [-8.0, 2.42, 44.97], [-8.0, 4.26, 44.22], [-6.39, 1.51, 44.22], [-6.39, 3.34, 42.76], [-8.0, 0.59, 42.76], [-9.61, 5.17, 41.29], [-8.0, 2.42, 41.29], [-8.0, 4.26, 40.55], [-6.39, 1.5, 40.55], [-9.61, 5.17, 38.51], [-8.0, 4.26, 38.51], [-8.0, 2.41, 38.51], [-6.39, 1.51, 38.51], [-8.0, 4.26, 36.47], [-6.39, 1.51, 36.47], [-9.61, 5.17, 35.73], [-8.0, 2.42, 35.73], [-6.39, 3.34, 34.26], [-8.0, 0.59, 34.26], [-8.0, 4.26, 32.8], [-6.39, 1.51, 32.8], [-9.61, 5.18, 32.05], [-8.0, 2.42, 32.05], [-8.01, 4.25, 29.83], [-9.63, 5.18, 30.05], [-6.4, 1.52, 30.05], [-8.01, 2.4, 30.02], [-0.06, 5.03, 28.02], [-7.94, 2.45, 27.78], [-8.01, 4.33, 27.57], [-6.4, 1.39, 27.1], [-8.07, 0.27, 26.1], [-9.62, 3.11, 50.97], [-1.55, 4.17, 49.99], [-9.62, 1.61, 49.53], [-3.16, 5.23, 49.26], [-1.55, 2.43, 48.94], [-1.55, 4.28, 46.95], [-3.17, 5.16, 47.06], [-9.61, 1.5, 47.16], [-1.55, 2.42, 46.96], [-3.16, 5.18, 44.97], [-1.55, 2.42, 44.97], [-1.55, 4.26, 44.22], [-9.61, 1.51, 44.22], [-9.61, 3.34, 42.76], [-1.55, 0.59, 42.76], [-3.16, 5.17, 41.29], [-1.55, 2.42, 41.29], [-1.55, 4.26, 40.55], [-9.61, 1.5, 40.55], [-3.16, 5.17, 38.51], [-1.55, 4.26, 38.51], [-1.55, 2.41, 38.51], [-9.61, 1.51, 38.51], [-1.55, 4.26, 36.47], [-9.61, 1.51, 36.47], [-3.16, 5.17, 35.73], [-1.55, 2.42, 35.73], [-9.61, 3.34, 34.26], [-1.55, 0.59, 34.26], [-1.55, 4.26, 32.8], [-9.61, 1.51, 32.8], [-3.16, 5.18, 32.05], [-1.55, 2.42, 32.05], [-1.55, 4.26, 30.17], [-3.14, 5.18, 30.04], [-9.61, 1.51, 29.68], [-1.55, 2.43, 29.95], [-3.02, 5.13, 28.0], [-1.6, 2.58, 27.79], [-1.55, 4.35, 26.99], [-9.61, 1.43, 27.38], [-1.46, 0.69, 25.93]], "relaxed_positions_A": [[-4.7, 5.14, 6.63], [-0.15, 2.39, 6.63], [-3.76, 3.65, 7.44], [-1.08, 0.89, 7.44], [-2.57, 2.12, 7.44], [-2.28, 4.88, 7.44], [-0.5, 0.99, 9.23], [-4.35, 3.74, 9.23], [-2.14, 2.86, 10.57], [-2.7, 0.11, 10.57], [-1.19, 1.34, 10.97], [-3.64, 4.09, 10.97], [-0.35, 5.05, 11.78], [-4.49, 2.29, 11.78], [-2.07, 1.22, 12.88], [-2.77, 3.98, 12.88], [-1.23, 4.94, 13.7], [-3.61, 2.19, 13.7], [-0.27, 3.41, 14.09], [-4.56, 0.66, 14.09], [-2.88, 2.55, 15.43], [-1.96, 5.3, 15.43], [-4.56, 4.44, 16.78], [-0.27, 1.68, 16.78], [-3.61, 2.91, 17.16], [-1.23, 0.15, 17.16], [-2.77, 1.12, 17.98], [-2.07, 3.88, 17.98], [-4.5, 2.82, 19.09], [-0.36, 0.06, 19.08], [-3.62, 1.03, 19.85], [-1.18, 3.8, 19.94], [-2.69, 5.01, 20.31], [-2.15, 2.27, 20.3], [-0.57, 4.12, 21.78], [-4.34, 1.35, 21.63], [-2.22, 0.39, 23.72], [-2.69, 3.15, 23.34], [-1.12, 4.19, 23.58], [-3.73, 1.56, 23.37], [-0.27, 2.58, 24.24], [-4.69, 5.43, 24.09], [-9.54, 5.14, 6.63], [-4.99, 2.39, 6.63], [-8.6, 3.65, 7.44], [-5.92, 0.89, 7.44], [-7.41, 2.12, 7.44], [-7.12, 4.88, 7.44], [-5.33, 0.99, 9.23], [-9.18, 3.74, 9.23], [-6.98, 2.86, 10.57], [-7.54, 0.11, 10.57], [-6.03, 1.34, 10.97], [-8.48, 4.09, 10.97], [-5.19, 5.05, 11.78], [-9.33, 2.29, 11.78], [-6.91, 1.22, 12.88], [-7.6, 3.98, 12.88], [-6.07, 4.94, 13.7], [-8.44, 2.19, 13.7], [-5.11, 3.41, 14.09], [-9.4, 0.66, 14.09], [-7.72, 2.55, 15.43], [-6.8, 5.3, 15.43], [-9.4, 4.44, 16.78], [-5.11, 1.68, 16.78], [-8.44, 2.91, 17.16], [-6.07, 0.15, 17.16], [-7.6, 1.12, 17.98], [-6.91, 3.88, 17.98], [-9.33, 2.83, 19.11], [-5.19, 0.06, 19.09], [-8.48, 1.02, 19.85], [-6.05, 3.77, 19.85], [-7.54, 5.0, 20.3], [-6.99, 2.25, 20.31], [-5.37, 4.14, 21.65], [-9.26, 1.28, 21.62], [-7.19, 0.24, 23.72], [-7.56, 3.05, 23.21], [-5.99, 4.17, 23.38], [-8.63, 1.5, 23.34], [-5.13, 2.64, 24.15], [-9.53, 5.48, 24.44], [-3.18, 3.12, 50.94], [-4.79, 4.19, 49.96], [-3.18, 1.63, 49.51], [-6.4, 5.24, 49.24], [-4.79, 2.45, 48.92], [-4.79, 4.29, 46.92], [-6.4, 5.17, 47.03], [-3.18, 1.51, 47.13], [-4.79, 2.44, 46.93], [-6.4, 5.19, 44.95], [-4.79, 2.44, 44.95], [-4.79, 4.28, 44.2], [-3.18, 1.53, 44.2], [-3.18, 3.36, 42.73], [-4.79, 0.6, 42.73], [-6.4, 5.19, 41.27], [-4.79, 2.43, 41.27], [-4.79, 4.28, 40.52], [-3.18, 1.52, 40.52], [-6.4, 5.18, 38.49], [-4.79, 4.28, 38.49], [-4.79, 2.43, 38.49], [-3.18, 1.52, 38.49], [-4.79, 4.28, 36.45], [-3.18, 1.52, 36.45], [-6.4, 5.19, 35.7], [-4.79, 2.43, 35.7], [-3.18, 3.36, 34.24], [-4.79, 0.6, 34.24], [-4.79, 4.28, 32.77], [-3.18, 1.53, 32.77], [-6.4, 5.19, 32.03], [-4.79, 2.44, 32.03], [-4.77, 4.29, 29.74], [-6.4, 5.19, 30.07], [-3.18, 1.54, 29.94], [-4.79, 2.43, 29.98], [-6.41, 5.21, 28.09], [-4.82, 2.48, 27.78], [-4.77, 4.37, 27.57], [-3.18, 1.5, 27.07], [-4.79, 0.4, 26.11], [-6.41, 3.12, 50.94], [-8.02, 4.19, 49.96], [-6.4, 1.63, 49.51], [-9.63, 5.24, 49.24], [-8.02, 2.45, 48.92], [-8.02, 4.29, 46.92], [-9.63, 5.17, 47.03], [-6.4, 1.51, 47.13], [-8.02, 2.44, 46.93], [-9.63, 5.19, 44.95], [-8.02, 2.44, 44.95], [-8.02, 4.28, 44.2], [-6.4, 1.53, 44.2], [-6.4, 3.36, 42.73], [-8.01, 0.6, 42.73], [-9.63, 5.19, 41.27], [-8.02, 2.43, 41.27], [-8.02, 4.28, 40.52], [-6.4, 1.52, 40.52], [-9.63, 5.18, 38.49], [-8.02, 4.28, 38.49], [-8.02, 2.43, 38.49], [-6.4, 1.52, 38.49], [-8.02, 4.28, 36.45], [-6.4, 1.52, 36.45], [-9.63, 5.19, 35.7], [-8.02, 2.43, 35.7], [-6.4, 3.36, 34.24], [-8.02, 0.6, 34.24], [-8.02, 4.28, 32.77], [-6.4, 1.53, 32.77], [-9.63, 5.19, 32.03], [-8.02, 2.44, 32.03], [-8.02, 4.27, 29.8], [-9.65, 5.19, 30.02], [-6.41, 1.54, 30.04], [-8.03, 2.42, 30.0], [-0.09, 5.04, 27.99], [-7.96, 2.46, 27.8], [-8.02, 4.34, 27.54], [-6.42, 1.43, 27.09], [-8.08, 0.3, 26.09], [-9.63, 3.12, 50.94], [-1.57, 4.19, 49.96], [-9.63, 1.63, 49.51], [-3.18, 5.24, 49.24], [-1.57, 2.45, 48.92], [-1.57, 4.29, 46.92], [-3.18, 5.17, 47.03], [-9.63, 1.51, 47.13], [-1.57, 2.44, 46.93], [-3.18, 5.19, 44.95], [-1.57, 2.44, 44.95], [-1.57, 4.28, 44.2], [-9.63, 1.53, 44.2], [-9.63, 3.36, 42.73], [-1.56, 0.6, 42.73], [-3.18, 5.19, 41.27], [-1.56, 2.43, 41.27], [-1.56, 4.28, 40.52], [-9.63, 1.52, 40.52], [-3.18, 5.18, 38.49], [-1.56, 4.28, 38.49], [-1.57, 2.43, 38.49], [-9.63, 1.52, 38.49], [-1.57, 4.28, 36.45], [-9.63, 1.52, 36.45], [-3.18, 5.19, 35.7], [-1.57, 2.43, 35.7], [-9.63, 3.36, 34.24], [-1.56, 0.6, 34.24], [-1.57, 4.28, 32.77], [-9.63, 1.53, 32.77], [-3.18, 5.19, 32.03], [-1.56, 2.44, 32.03], [-1.56, 4.28, 30.17], [-3.15, 5.2, 30.0], [-9.63, 1.53, 29.67], [-1.57, 2.45, 29.92], [-3.04, 5.13, 27.94], [-1.61, 2.6, 27.78], [-1.56, 4.35, 26.92], [-9.63, 1.45, 27.35], [-1.46, 0.73, 25.89]], "largest_force_eV_per_A": 0.05}, "notes_on_the_results": {"warnings": ["The slab of Ta₂O₅ carries a field, by which its levels are put 0.22 eV lower at the interface than in its middle. The values are less sure for that.", "Alone, the slab of ScAl₃C₃ has states deep in its gap, as a face that isn't fully reconstructed does. Its bare levels, the dipole and the work may therefore be far from a real surface's, and so may the line-up where the crystals hardly bond.", "In r²SCAN's narrower gaps the two crystals' bands overlap, so charge that passes between them may make the offsets too small."]}, "run_times": ["structure search with the learned potential PET-MAD and D3 (210 atoms): 504 s on 16 vCPUs (AMD EPYC).", "r²SCAN+rVV10 potentials and edges of a bulk crystal in our DFT code, 2 runs (14 atoms): 9 to 11 s each on 16 vCPUs (Intel Xeon).", "HSE06 band edges of a bulk crystal in our DFT code, 2 runs (14 atoms): 7 to 10 s each on 16 vCPUs (AMD EPYC).", "r²SCAN+rVV10 relaxation of a slab in our DFT code, 2 runs (126 to 210 atoms): 1,055 to 4,318 s each on 16 vCPUs (AMD EPYC, Intel Xeon).", "r²SCAN+rVV10 single point of a slab in our DFT code, 2 runs (126 to 210 atoms): 551 to 790 s each on 16 vCPUs (AMD EPYC, Intel Xeon).", "r²SCAN+rVV10 relaxation of a slab in our DFT code (84 atoms): 47 s on 16 vCPUs (AMD EPYC).", "r²SCAN+rVV10 single point of a slab in our DFT code (84 atoms): 38 s on 16 vCPUs (AMD EPYC)."]}